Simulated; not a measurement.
{"property": "local vibrational modes of a defect", "host": "crystalline InGaZnO₄, with Ga and Zn ordered in rows", "formula": "InGaZnO4", "defect": "F on a site of O paired with N on a site of O", "symbol": "F_O–N_O", "charge": "0", "space_group_of_the_host": "P2/m", "series": ["Local modes of N on a site of O paired with another defect, in crystalline InGaZnO₄, with Ga and Zn ordered in rows", "Local modes of F_O–N_O in crystalline InGaZnO₄, with Ga and Zn ordered in rows, by charge", "Local modes of F_O–N_O(0) across hosts"], "method": "Every value is calculated by DFT, and not measured, in the plane-wave PAW program VASP 6.6.1, and is in the meta-GGA r²SCAN unless it's under another method's name. The cell has 84 sites, on the lattice of r²SCAN in our DFT code, with one mean-value k-point, a cutoff of 500 eV and the PAW files F_GW_new, Ga_d_GW, In_d, N_GW_new, O_GW_new and Zn_GW. Each run began with a rough one in PBEsol. The form and spin that it starts from were the lowest at this charge in HSE06, in a search of many sites, shapes and spins in our DFT code, on an earlier build, in which this charge is stable for some Fermi levels. That leaves out states whose carrier spreads into the host's bands. Such a search misses a lower form in about 4% of cases. r²SCAN relaxed that start, and moved each light atom (N#2 and F#1) by ±0.02 Å along three axes. The other force constants began as the perfect supercell's in r²SCAN, with guessed springs for new bonds. Those that a local mode needs were then calculated, by further moves along it, until at least 95% of it lay along calculated moves. That analysis is by our own code. To compare methods, the screened hybrid HSE06 and the GGAs PBEsol and RPBE were each set to relax the defect in that cell, and to move it there along the highest of those modes, up to three (only the highest of a degenerate set), allowing for a small change in their shape. All keep that one lattice. Each method's own would change its values. There is no dispersion term, spin–orbit coupling, temperature or zero-point expansion of the lattice.", "lab_check": "For modes of heavier atoms, r²SCAN passed a check against 45 measured lines in semiconductors, with none in an oxide. It found no mode for one. Its harmonic values of the rest were 2.0% off on average and 9% at worst, and its changes between defects in one host were 8% off, with the right sign in 269 of the 270 that were over 3%. HSE06 was about 2% off, and PBEsol and RPBE 3 to 4% too low. Over both H and heavier atoms, 45 isotope shifts were 4.6% off. Most of the measured lines were read in abstracts, reviews and tables, and no mode in a gap of the host's bands was among them.", "known_error": "In 95 defects in oxides, nitrides and other crystals with wide gaps, a cell of about twice this size changed local modes by 0.5% on average and 2.6% at most, but for one that relaxed otherwise. A 2×2×2 k-mesh changed those of about 120 defects by 0.2% on average and 3% at most. Harder PAW files at 950 eV changed 115 defects' modes by 0.5% on average and 7% at most. Moving every atom changed three defects' by at most 0.2%. A mode near a band's edge can count as local in one cell and not in another, and one can be missed if it's weakly localised, above all in a gap, or if it lies mostly on a displaced neighbour. Under 1,000 cm⁻¹ HSE06's values, which come from its forces, are now and then rough. ", "definitions": "A local mode here lies outside the perfect crystal's phonon bands (over 1% above their top, or in a gap and 2.5% clear of them), and has at least 30% of its kinetic energy on the light atoms and their neighbours. The defect's other atoms may have modes of their own, which are given apart, and only where they were calculated and lie over 2% above the bands. The point group is that of the atoms within about 3 Å of the defect, to 0.05 Å. Modes that it makes degenerate are given as one, at their mean, since the cell's shape and its k-points can split them, and can lower the point group too. Wavenumbers are harmonic unless they're called anharmonic, and are for each element's commonest isotope. Whether a mode shows in infrared absorption or Raman scattering isn't calculated. A light atom's force constants and own wavenumbers are with every other atom held, along its three principal axes, and aren't lines of a spectrum. Its quartiles are those of the wavenumbers among which its kinetic energy along that axis is shared once all atoms move. Inside the host's bands these are rough, since they rest mostly on the perfect crystal's force constants, and are no sharp lines. A small v is a vacancy.", "structure_in_r²SCAN": {"shape": "One F lies 0.37 Å from a 4-fold site of O, with 1 Ga at 1.92 Å and 2 Zn at 2.05 to 2.20 Å. One N lies on a 4-fold site of O, with 2 Ga at 1.86 to 1.91 Å and 2 Zn at 1.96 to 2.02 Å. Those two atoms are 2.88 Å apart.", "point_group": "C1", "atoms_Å": {"F#1": "0.000 0.000 0.000", "N#2": "-0.026 -1.996 2.070", "Ga#3": "-0.042 -0.218 2.626", "Ga#4": "1.567 -2.964 2.466", "Ga#5": "1.718 0.864 0.042", "Zn#6": "-1.635 -2.986 2.573", "Zn#7": "-0.068 -2.199 0.057", "Zn#8": "-1.859 0.870 -0.051"}, "largest_force_left_eV/Å": 0.01}, "electrons_in_r²SCAN": {"net_spin_μB": 0, "least_gap_within_one_spin_at_the_k_point_eV": 2.29, "energies_of_other_net_spins_above_it_unrelaxed_eV": {"2 μB": 2.54}}, "top_of_the_host's_phonon_bands_in_r²SCAN": "697 cm⁻¹, from the force constants of a perfect cell of 168 sites. Those lack the long-range field of the longest longitudinal optical waves, which may lie higher, or in a gap. Without that field a gap among the optical bands can also close, and a mode in it then isn't listed.", "local_modes": [{"r²SCAN_wavenumber_cm⁻¹": 755, "degeneracy": 1, "lies": "8% above the host's phonon bands", "shares_of_its_kinetic_energy": {"N#2": 0.79, "Ga#3": 0.05}, "moves_for_a_longest_of_1": {"N#2": "0.26 -0.93 -0.25", "Ga#3": "0.00 0.11 0.03", "Ga#4": "-0.04 0.04 -0.01"}, "changes_of_bonds_with_those_moves": {"N#2–Ga#3": 1.08, "N#2–Ga#4": -0.7, "N#2–Zn#6": -0.2, "N#2–Zn#7": -0.35}, "isotopes_in_r²SCAN": [{"change": "¹⁵N in place of ¹⁴N at N#2", "wavenumber_cm⁻¹": 735, "shift_cm⁻¹": -19.5}], "by_method_cm⁻¹": {"r²SCAN": 755, "HSE06": 757, "PBEsol": 728, "RPBE": 748}, "methods'_range_as_%_of_their_mean": 3.9}], "light_atoms_in_r²SCAN": [{"atom": "N#2", "neighbours_Å": {"Ga#3": 1.863, "Ga#4": 1.906, "Zn#6": 1.955, "Zn#7": 2.023}, "principal_axes": [{"axis": "-0.27 0.93 0.23", "force_constant_eV/Å²": 25.8, "own_wavenumber_cm⁻¹": 708, "quartiles_cm⁻¹": [750, 750, 750]}, {"axis": "0.96 0.25 0.12", "force_constant_eV/Å²": 19.3, "own_wavenumber_cm⁻¹": 613, "quartiles_cm⁻¹": [620, 650, 670]}, {"axis": "-0.05 -0.26 0.97", "force_constant_eV/Å²": 13.1, "own_wavenumber_cm⁻¹": 505, "quartiles_cm⁻¹": [440, 540, 580]}]}, {"atom": "F#1", "neighbours_Å": {"Ga#5": 1.923, "Zn#8": 2.053, "Zn#7": 2.201}, "principal_axes": [{"axis": "-0.96 -0.27 -0.02", "force_constant_eV/Å²": 12.1, "own_wavenumber_cm⁻¹": 416, "quartiles_cm⁻¹": [350, 430, 450]}, {"axis": "-0.25 0.91 -0.32", "force_constant_eV/Å²": 5.74, "own_wavenumber_cm⁻¹": 287, "quartiles_cm⁻¹": [230, 280, 300]}, {"axis": "-0.11 0.30 0.95", "force_constant_eV/Å²": 4.4, "own_wavenumber_cm⁻¹": 251, "quartiles_cm⁻¹": [190, 220, 240]}]}], "bonds_by_method_Å": {"mean from N#2 to Ga#3 and Ga#4": {"r²SCAN": 1.884, "HSE06": 1.881, "PBEsol": 1.886, "RPBE": 1.88}, "F#1–Ga#5": {"r²SCAN": 1.923, "HSE06": 1.92, "PBEsol": 1.928, "RPBE": 1.938}}, "host_crystal": {"primitive_cell_Å": ["6.6346 0.0248 0.0275", "-1.6479 2.8543 0.0000", "1.6985 0.9806 8.6074"], "supercell_matrices": {"84 sites": [[1, 2, -1], [0, -2, -1], [-1, 2, 0]]}}, "run_times": ["r²SCAN relaxation, force constants and local modes, in VASP, in the small cell (84 atoms): 4,371 s on 16 vCPUs (AMD EPYC).", "HSE06 relaxation and displacements, in VASP, in the small cell (84 atoms): 3,009 s on 32 vCPUs (AMD EPYC).", "PBEsol relaxation and displacements, in VASP, in the small cell (84 atoms): 689 s on 16 vCPUs (AMD EPYC).", "RPBE relaxation and displacements, in VASP, in the small cell (84 atoms): 510 s on 16 vCPUs (AMD EPYC).", "r²SCAN single point at another spin, in VASP, in the small cell (84 atoms): 416 s on 16 vCPUs (AMD EPYC)."]}